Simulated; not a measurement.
{"title": "Electromigration through the bulk of Al: activation energies and diffusion coefficients", "crystal": {"formula": "Al", "structure": "fcc", "space group": "Fm-3m (225)", "r²SCAN conventional cell's edges in Å, and its angles": [3.995, 3.995, 3.995, 90.0, 90.0, 90.0]}, "method": "Plane-wave PAW DFT in our DFT code, in a periodic cell of 108 sites, at the perfect crystal's lattice at 0 K, with no spin–orbit coupling or zero-point energy. The learned potential PET-MAD proposed the starting structures, and gives none of the values. Structures and vibrations are r²SCAN's, without spin, with 0.25 eV of Gaussian smearing and k-points about 0.19 Å⁻¹ apart. Energies are single points on an interpolated mesh that is three times as fine, extrapolated from 0.15 eV of smearing to none, each with a search for lower electronic and magnetic states at 0.37 Å⁻¹. PBEsol and RPBE take those structures, scaled to their own volumes of the crystal. The smooth cutoff's middle is 360 eV in r²SCAN and 360 eV in the others. Each energy is corrected to zero pressure, by r²SCAN's stress and bulk modulus. Saddles are from climbing-image elastic bands, and each carrier counts only the lowest routes that were found.", "lab_check": "This method missed its lab check. The main method differed from the measured values of 12 energies of vacancies' formation and migration by 12% on average; 5 elements' activation energies of self-diffusion by 3% on average; 5 elements' diffusion coefficients at high temperatures by a factor of 6.9 on average (all too low); 7 tracers' activation energies in compounds by 27% on average (5 too high); and 4 tracers' diffusion coefficients in compounds by a factor of 110 on average (all too low). Those are in Al, Co, Cu, Mo, MoSi2, Ni2Si, Ni3Al, NiAl, TiAl and W, and we found no firm value for Ru, Rh or Ir. Only the compounds' tracers were outside our limits. Compounds were taken as exactly stoichiometric, though a slight excess of one element can move their energies by more than these misses.", "our_tests": "In r²SCAN, in five or six crystals of high symmetry, cells of over twice the size moved 24 single defects' formation energies by 2% on average (0.13 eV at most), and 10 vacancies' barriers by 2% (0.08 eV). One of those cells' 9 searches for an interstitial missed its lowest form, by 0.2 eV. Denser k-points moved such energies by under 1% on average, and prefactors by up to threefold. A second search, on another potential, repeated 20 of 20 defects' barriers, and VASP's single points differed on 13 by under 1% on average (0.04 eV at most). A search can still miss a lower form or route. ", "about": "A current moves atoms by biasing their diffusion, and this gives that diffusion through the bulk, from the listed carriers alone. Their walks' count of parallel paths can be threefold off. A narrow line's surfaces and boundaries are usually faster. An activation energy is the slope of an Arrhenius plot at 300 °C, and includes the carrier's formation. An element's D is its drift speed under a unit force on its atoms, times kT. A tracer's is less by its correlation factor. Defects are dilute and in equilibrium, which a real film may be far from at 400 °C or less. All methods take their entropies from r²SCAN's classical harmonic vibrations, with any under 1.0 THz raised to that, and with an even thermal expansion to first order. Electrons' and spins' entropies are left out. The temperatures stand for a working chip, an accelerated test and the hottest step in making its wiring, at zero pressure. The current's force isn't calculated here.", "by composition": {"pure": {"in any direction": {"each carrier's activation energy at its limiting saddle, eV": {"Al vacancy": {"r²SCAN": 1.52, "PBEsol": 1.41, "RPBE": 1.26}, "divacancy": {"r²SCAN": 1.9, "PBEsol": 1.85, "RPBE": 1.62}}, "Al": {"set mainly, in r²SCAN at 300 °C, by the": "Al vacancy", "activation energy, eV": {"r²SCAN": 1.52, "PBEsol": 1.41, "RPBE": 1.26, "spread": "0.25 eV, or 18% of their mean size"}, "r²SCAN prefactor, cm²/s": 0.2, "r²SCAN activation volume, in atoms' volumes": 0.98, "log10 of D, in cm²/s": {"100 °C": {"r²SCAN": -21.3, "PBEsol": -19.8, "RPBE": -17.8, "spread": 3.5}, "300 °C": {"r²SCAN": -14.1, "PBEsol": -13.2, "RPBE": -11.9, "spread": 2.2}, "400 °C": {"r²SCAN": -12.1, "PBEsol": -11.3, "RPBE": -10.2, "spread": 1.9}}}}}}, "for reference, copper, calculated alike": {"set mainly, in r²SCAN at 300 °C, by the": "Cu vacancy", "activation energy, eV": {"r²SCAN": 1.96, "PBEsol": 2.07, "RPBE": 1.68, "spread": "0.39 eV, or 20% of their mean size"}, "r²SCAN prefactor, cm²/s": 0.05, "r²SCAN activation volume, in atoms' volumes": 0.83, "log10 of D, in cm²/s": {"100 °C": {"r²SCAN": -27.8, "PBEsol": -29.3, "RPBE": -24.1, "spread": 5.2}, "300 °C": {"r²SCAN": -18.6, "PBEsol": -19.5, "RPBE": -16.1, "spread": 3.4}, "400 °C": {"r²SCAN": -16.0, "PBEsol": -16.8, "RPBE": -13.9, "spread": 2.9}}}}